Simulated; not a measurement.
{"title": "Ordered monolayers of R–SH (R = 1H,1H,2H,2H-perfluorohexyl) on bare Cu₂O(111)", "method": "Plane-wave PAW DFT in VASP 6.6.1, at 0 K with no vibrations. rev-vdW-DF2 relaxed the structures, and r²SCAN+rVV10, optB88-vdW and BEEF-vdW are single points on those. The three vdW-DFs use VASP's recommended PAW datasets at 500 eV, and r²SCAN+rVV10 harder ones at 600 eV. The single points have real-space projectors, a dipole correction and on a metal a finer mesh of k-points than the relaxations. Smearing is Gaussian, of 0.15 eV on a metal and otherwise 0.03, and energies are extrapolated to none. At each density, rigid molecules with extended chains were packed from random starts, the learned potential PET-MAD-S with D3 relaxed and varied the best of those, and DFT relaxed the lowest few. The free molecule is the lowest of up to four conformers, with its chain extended. A second search on the potential began from the lowest arrangements of the heads and their protons that it had found with ethyl tails.", "known_errors": "This kind of calculation missed our marks against measured monolayers, each of which was compared at its measured density, or else at the one with the lowest energy per molecule. For 33 layers the change of work function was off by 0.5 to 0.6 eV (69 to 87%, by the functional), mostly too negative, which is about as poor as guessing one value. Only 8 of those were measured from a clean face, and there rev-vdW-DF2 was off by 0.4 eV (56%). The tilts of 22 were off by 23° (109%), mostly too large. The thicknesses of 13 were off by 18%, and the densities of 18 by 19%, both mostly too small. The energies are unchecked. A second, harder search of 55 random layers found a packing over 0.1 eV lower for 3 of them, by up to 0.3 eV (16%). It moved their changes of work function, which depend strongly on the packing, by about 0.14 eV (12%) on average, and by up to 1.6 eV. Finer k-points moved 16 layers' energies by at most 0.02 eV (0.3% on average). The layer is a perfect crystal with at most three molecules in its cell, on a flat face. So small a cell can space the heads unevenly, which overstates a layer's crowding. A real layer has disordered chains, domains and pinholes, and may rebuild the face, as thiolates do on Cu, Ag and Au by binding adatoms. The search started from the stated form of the head, with acidic protons free to move, so another form may be lower. No barrier to forming the layer, or to its falling apart, was calculated. The energies leave out the entropy that a gas loses on binding, and any solvent, so they don't by themselves say which density forms. ", "face": {"name": "bare Cu₂O(111)", "made": "The slab was cut from the bulk crystal, with 4 trilayers, of which the lowest 2 are held. Its back is bare and relaxed. It keeps the lattice constants of r²SCAN+rVV10, and was relaxed again in each layer's own cell.", "reference": "In some cells the clean face takes another form, which in rev-vdW-DF2 lowers its energy by 0.13 eV per nm², and changes its work function by -0.13 eV. The energies and changes of work function all count from that form, whose gain per area and vacuum level are from runs in one such cell.", "caveat": "This is the stoichiometric face, whose singly bonded Cu have sunk sideways, 1.6 Å from their sites, and move easily. A face without them may be more stable, and wasn't tried."}, "molecule": {"formula": "C₆H₅F₉S", "smiles": "SCCC(F)(F)C(F)(F)C(F)(F)C(F)(F)F", "R": "1H,1H,2H,2H-perfluorohexyl"}, "equation": "R–SH → RS* + H*", "notation": "* marks what is on the face, and a negative energy is downhill from the clean face and the gas. The H* is on one of the face's anions. A tilt is from the face's normal, and the thickness runs from the clean face's highest atom to each molecule's highest, both other than H, and is averaged over the cell's molecules. The change of work function is that of the vacuum level over the face, against that under the slab. It leaves out band bending.", "layers": [{"molecules_per_nm²": 3.23, "area_per_molecule_Å²": 31.0, "molecules_in_the_cell": 1, "k_points": "3×3", "energy_of_the_equation_per_molecule_eV": {"rev-vdW-DF2": -2.12, "r²SCAN+rVV10": -2.44, "optB88-vdW": -2.42, "BEEF-vdW": -1.94}, "energy_per_area_in_rev-vdW-DF2_eV_per_nm²": -6.8, "change_of_work_function_eV": {"rev-vdW-DF2": -0.52, "r²SCAN+rVV10": -0.49, "optB88-vdW": -0.52, "BEEF-vdW": -0.4}, "tilt_of_each_tail_degrees": [43], "thickness_Å": 8.1, "gauche_bonds_within_the_cell's_tails": 0, "each_molecule's_bonds_to_the_face_Å": ["S–Cu 2.17, S–Cu 2.20"], "packings_relaxed_with_the_potential": 184, "DFT's_other_packings_above_it_eV_per_molecule": [0.04, 0.05], "notes_on_the_results": {"doubts": ["One of the face's Cu has moved by 1.7 Å under the layer, and the values include that change of the face."]}}, {"molecules_per_nm²": 2.15, "area_per_molecule_Å²": 46.5, "molecules_in_the_cell": 2, "k_points": "2×2", "energy_of_the_equation_per_molecule_eV": {"rev-vdW-DF2": -2.39, "r²SCAN+rVV10": -2.71, "optB88-vdW": -2.62, "BEEF-vdW": -2.09}, "energy_per_area_in_rev-vdW-DF2_eV_per_nm²": -5.1, "change_of_work_function_eV": {"rev-vdW-DF2": -0.12, "r²SCAN+rVV10": -0.1, "optB88-vdW": -0.12, "BEEF-vdW": -0.03}, "tilt_of_each_tail_degrees": [53, 73], "thickness_Å": 6.3, "gauche_bonds_within_the_cell's_tails": 0, "each_molecule's_bonds_to_the_face_Å": ["S–Cu 2.14, S–Cu 2.17", "S–Cu 2.15, S–Cu 2.20"], "packings_relaxed_with_the_potential": 391, "DFT's_other_packings_above_it_eV_per_molecule": [0.04, 0.11], "notes_on_the_results": {"doubts": ["One of the face's O has moved by 2.6 Å under the layer, and the values include that change of the face."]}}, {"molecules_per_nm²": 1.61, "area_per_molecule_Å²": 62.0, "molecules_in_the_cell": 1, "k_points": "2×3", "energy_of_the_equation_per_molecule_eV": {"rev-vdW-DF2": -2.41, "r²SCAN+rVV10": -2.75, "optB88-vdW": -2.66, "BEEF-vdW": -2.17}, "energy_per_area_in_rev-vdW-DF2_eV_per_nm²": -3.9, "change_of_work_function_eV": {"rev-vdW-DF2": -0.94, "r²SCAN+rVV10": -0.97, "optB88-vdW": -0.95, "BEEF-vdW": -0.89}, "tilt_of_each_tail_degrees": [79], "thickness_Å": 4.7, "gauche_bonds_within_the_cell's_tails": 0, "each_molecule's_bonds_to_the_face_Å": ["S–Cu 2.13, S–Cu 2.21"], "packings_relaxed_with_the_potential": 182, "DFT's_other_packings_above_it_eV_per_molecule": [0.27], "notes_on_the_results": {"doubts": ["One of the face's Cu has moved by 2.2 Å under the layer, and the values include that change of the face."]}}], "between_the_densities": {"molecules_per_nm²_with_the_lowest_energy_per_molecule": {"rev-vdW-DF2": 1.61, "r²SCAN+rVV10": 1.61, "optB88-vdW": 1.61, "BEEF-vdW": 1.61}, "one_density_is_within_0.05_eV_of_the_lowest_in_every_method": true, "energy_of_each_added_molecule_eV": {"from 1.61 to 2.15 per nm²": {"rev-vdW-DF2": -2.3, "r²SCAN+rVV10": -2.6, "optB88-vdW": -2.5, "BEEF-vdW": -1.8}, "from 2.15 to 3.23 per nm²": {"rev-vdW-DF2": -1.6, "r²SCAN+rVV10": -1.9, "optB88-vdW": -2.0, "BEEF-vdW": -1.7}}, "note": "An added molecule's energy is a small difference between two layers, which magnifies their errors several times."}, "structure_of_one_layer": {"molecules_per_nm²": 3.23, "cell_Å": [[2.991, -5.181, 0.0], [2.991, 5.181, 0.0], [0.0, 0.0, 36.0]], "atoms_Å": ["O 3.50 1.74 1.00 held", "Cu 0.98 -0.50 2.22 held", "Cu 2.12 2.66 1.72 held", "Cu 1.95 -2.58 1.63 held", "Cu 3.38 0.08 1.69 held", "O 3.50 -1.71 2.11 held", "O 2.84 -4.79 3.47 held", "Cu 3.04 -1.50 3.91 held", "Cu 4.33 1.22 4.16 held", "Cu 1.33 1.23 4.21 held", "Cu 2.77 3.87 4.25 held", "O 2.84 2.11 4.84 held", "O 2.75 -1.32 5.77", "Cu 2.68 2.03 6.69", "Cu 1.25 -0.47 6.45", "Cu 4.26 -0.47 6.46", "Cu 2.74 -3.03 6.52", "O 5.75 0.41 7.17", "O 2.46 2.04 8.54", "Cu 2.68 5.47 9.04", "Cu 3.95 -2.11 8.90", "Cu 3.97 3.16 8.77", "Cu 3.42 0.97 9.80", "O 2.47 -1.11 9.52", "S 4.98 0.12 11.09", "C 5.75 1.49 12.04", "C 4.80 2.01 13.12", "C 5.30 3.32 13.68", "F 5.17 4.32 12.71", "F 6.63 3.25 13.99", "C 4.53 3.82 14.94", "F 3.23 4.06 14.57", "F 4.53 2.81 15.87", "C 5.08 5.10 15.63", "F 5.02 6.14 14.74", "F 6.39 4.91 15.99", "C 4.33 5.56 16.92", "F 4.84 6.75 17.32", "F 3.01 5.72 16.68", "F 4.49 4.66 17.92", "H 6.67 1.09 12.50", "H 6.05 2.29 11.34", "H 4.70 1.28 13.94", "H 3.79 2.19 12.70", "H 2.36 -1.21 10.49"]}, "run_times": ["rev-vdW-DF2 relaxation of a molecule in VASP, with the learned potential PET-MAD-S choosing the steps (21 atoms): 427 s on 32 vCPUs (AMD EPYC).", "single points of a molecule in VASP, in rev-vdW-DF2, optB88-vdW, BEEF-vdW (21 atoms): 1,040 s on 32 vCPUs (AMD EPYC).", "single points of a molecule in VASP, in r²SCAN+rVV10 (21 atoms): 209 s on 32 vCPUs (AMD EPYC).", "search over packings with the learned potential PET-MAD-S and D3, 14 runs (33 to 69 atoms): 128 to 386 s each on 16 vCPUs (AMD EPYC, Intel Xeon).", "rev-vdW-DF2 relaxation in VASP, with the learned potential PET-MAD-S choosing the steps, 7 runs (24 to 48 atoms): 618 to 4,913 s each on 16 vCPUs (AMD EPYC).", "single points in VASP, in rev-vdW-DF2, optB88-vdW, BEEF-vdW, 3 runs (24 to 48 atoms): 670 to 975 s each on 16 vCPUs (AMD EPYC, Intel Xeon).", "single points in VASP, in r²SCAN+rVV10, 6 runs (24 to 114 atoms): 270 to 2,175 s each on 32 vCPUs (AMD EPYC).", "single points in VASP, in rev-vdW-DF2, with spin (45 atoms): 501 s on 16 vCPUs (AMD EPYC).", "search over packings with the learned potential PET-MAD-S and D3, 7 runs (90 to 114 atoms): 414 to 938 s each on 32 vCPUs (AMD EPYC, Intel Xeon).", "rev-vdW-DF2 relaxation in VASP, with the learned potential PET-MAD-S choosing the steps, 7 runs (69 to 114 atoms): 1,218 to 6,979 s each on 32 vCPUs (AMD EPYC, Intel Xeon).", "single points in VASP, in rev-vdW-DF2, optB88-vdW, BEEF-vdW, 3 runs (69 to 114 atoms): 1,231 to 3,482 s each on 32 vCPUs (AMD EPYC).", "single points in VASP, in rev-vdW-DF2, with spin, 2 runs (69 to 114 atoms): 805 to 1,222 s each on 32 vCPUs (AMD EPYC)."]}